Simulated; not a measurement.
{"formula": "V5Ni4P4", "space_group": "I4/m", "property": "magnetic ground state among collinear orders", "method": {"name": "r²SCAN", "program": "dft", "known_error": "On metals of V to Ni other than oxides and halides in our tests, it told rightly whether a magnet has a net moment or is an antiferromagnet in 82 of 96, made strong magnets' net moments 14% too large on average, and gave moments to 13 of 22 that have no magnetic order. Its competing phases and elements may have used any of our builds. Put on one zero, their energies agreed within 0.13 meV per atom in nine of ten, but about one magnetic run in fifty ended in another state."}, "values": {"magnetic_order": "none", "kind_of_order_is_decided_in_this_method": true, "net_moment_μB_per_formula_unit": 0.0}, "structure": {"cell": {"a": 9.447, "c": 3.388}, "sites": [["V", "2a", 0, 0, 0], ["V", "8h", 0.3092, 0.3753, 0], ["Ni", "8h", 0.1107, 0.5885, 0], ["P", "8h", 0.0606, 0.2498, 0]], "relaxed_in": "r²SCAN", "starting_structure": "a guess, made by putting other elements into another crystal's structure, and relaxing or resizing it with learned potentials"}, "ground_state": {"method": "r²SCAN", "program": "dft", "energy_above_hull_meV_per_atom": 0}, "notes_on_the_results": {"notes": ["No lower state came from starting with parallel or opposed spins."]}}